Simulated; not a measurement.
{"material": "amorphous Si₅₈La₂₄Al₁₈ oxide", "family": "silicate, aluminate and oxynitride glasses", "design": {"Al": 18, "Mg": 0, "Sr": 0, "La": 24, "Y": 0, "Sc": 0, "Ta": 0, "Ti": 0, "nitrogen": 0}, "nominal_atomic_percent": {"Si": 20.79, "La": 8.6, "Al": 6.45, "O": 64.16}, "method": "One small cell of this glass, which a learned potential quenched from the melt. r²SCAN in the DFT code relaxed the atoms without spin, in a cell whose volume the potential had set, and HSE06 was run on the result. A gap lies between a cell's highest filled and lowest empty levels at Γ, so tail and defect states count. The formation energy is from the elements' crystals and O₂ and N₂ molecules, with no correction. The quench is many orders of magnitude faster than any real melt's, and the glass has no hydrogen or pores, so a deposited film may be denser or lighter. This composition may crystallise or unmix when it is really melted.", "check_against_measurements": "None of these values has been checked against measurements.", "atoms_in_the_cell": {"Al": 5, "La": 7, "O": 52, "Si": 17}, "shows_crystalline_order": false, "formation_energy_ev_per_atom": -3.135, "r2scan_gap_ev": 4.529, "hse06_gap_ev": 5.718, "relaxation": {"converged": true, "steps": 8, "energy_change_ev": -0.114, "largest_force_left_ev_per_angstrom": 0.046}, "structure_from_the_learned_potential": {"cubic_cell_side_angstrom": 10.591, "positions_angstrom": {"Al": [[1.755, 6.803, 6.928], [0.458, 8.957, 8.271], [4.079, 1.098, 9.892], [8.962, 2.914, 9.149], [5.291, 10.206, 4.72]], "La": [[6.092, 10.065, 1.6], [7.093, 6.183, 1.14], [2.851, 5.075, 9.517], [3.822, 3.306, 1.842], [0.27, 4.028, 6.132], [8.978, 6.269, 8.44], [10.392, 4.6, 1.704]], "O": [[7.439, 3.282, 9.98], [9.255, 9.066, 4.154], [0.323, 1.43, 5.684], [2.735, 7.034, 2.678], [5.315, 8.655, 5.472], [5.197, 6.073, 6.309], [4.072, 10.256, 3.397], [1.999, 4.535, 0.959], [1.793, 9.012, 4.053], [5.128, 1.074, 5.581], [0.207, 7.376, 7.52], [3.396, 7.333, 0.028], [5.171, 8.073, 1.742], [4.934, 4.23, 10.061], [5.064, 8.089, 8.736], [8.199, 5.05, 2.988], [0.972, 8.697, 9.954], [5.247, 1.935, 8.881], [2.73, 1.661, 6.323], [0.227, 3.154, 3.708], [7.105, 7.627, 7.157], [2.296, 9.726, 1.524], [3.597, 9.993, 9.608], [3.678, 2.707, 3.989], [1.706, 6.637, 5.17], [6.785, 4.277, 5.189], [4.67, 5.568, 1.725], [2.624, 2.219, 10.074], [10.435, 2.925, 10.258], [8.227, 0.001, 6.112], [9.156, 5.64, 0.13], [8.632, 1.439, 8.322], [7.359, 7.635, 9.753], [9.499, 4.112, 7.995], [6.918, 9.974, 8.394], [4.44, 3.564, 6.32], [6.897, 10.364, 3.845], [6.389, 4.248, 7.857], [9.164, 5.402, 5.505], [1.395, 10.026, 7.238], [7.064, 6.806, 4.632], [1.494, 0.862, 3.315], [1.801, 5.132, 7.481], [9.289, 0.983, 3.768], [9.413, 9.504, 8.245], [2.696, 7.664, 8.152], [8.173, 8.009, 2.018], [10.322, 9.41, 1.68], [4.787, 1.212, 0.925], [0.665, 0.563, 0.0], [0.118, 7.176, 3.017], [0.919, 1.86, 8.158]], "Si": [[5.715, 4.519, 6.396], [3.95, 7.015, 1.598], [6.121, 7.34, 5.841], [1.035, 1.9, 9.8], [3.582, 8.402, 9.298], [4.024, 2.222, 5.483], [8.335, 10.577, 7.76], [9.57, 8.382, 2.697], [2.468, 10.142, 3.096], [1.598, 7.426, 3.774], [6.0, 3.332, 9.206], [1.398, 0.968, 6.859], [8.412, 10.406, 4.527], [0.921, 9.688, 0.617], [0.204, 1.573, 4.028], [6.615, 8.396, 8.556], [7.875, 5.361, 4.548]]}}, "structure_relaxed_by_dft": {"cubic_cell_side_angstrom": 10.591, "positions_angstrom": {"Al": [[1.815, 6.801, 6.921], [0.461, 8.982, 8.27], [4.07, 1.077, 9.884], [8.956, 2.918, 9.127], [5.278, 10.204, 4.729]], "La": [[6.128, 10.051, 1.558], [7.077, 6.195, 1.133], [2.92, 5.098, 9.485], [3.805, 3.305, 1.814], [0.245, 4.033, 6.134], [9.028, 6.316, 8.438], [10.397, 4.6, 1.677]], "O": [[7.426, 3.217, 9.96], [9.247, 9.063, 4.153], [0.308, 1.44, 5.713], [2.714, 7.06, 2.671], [5.29, 8.655, 5.504], [5.189, 6.071, 6.316], [4.03, 10.27, 3.427], [1.991, 4.554, 0.923], [1.768, 9.026, 4.063], [5.166, 1.092, 5.566], [0.284, 7.403, 7.512], [3.341, 7.342, 0.048], [5.149, 8.091, 1.72], [4.956, 4.182, 10.106], [5.138, 8.071, 8.946], [8.156, 5.079, 2.97], [0.954, 8.663, 9.957], [5.21, 1.921, 8.853], [2.751, 1.634, 6.275], [0.196, 3.143, 3.715], [7.077, 7.623, 7.194], [2.262, 9.766, 1.525], [3.564, 9.989, 9.575], [3.687, 2.698, 3.957], [1.727, 6.636, 5.157], [6.814, 4.307, 5.213], [4.644, 5.592, 1.713], [2.613, 2.182, 10.128], [10.429, 2.91, 10.245], [8.19, 10.544, 6.119], [9.137, 5.597, 0.133], [8.664, 1.428, 8.291], [7.486, 7.643, 9.75], [9.464, 4.133, 7.982], [6.917, 9.981, 8.424], [4.435, 3.568, 6.279], [6.882, 10.342, 3.837], [6.347, 4.239, 7.865], [9.208, 5.432, 5.448], [1.415, 10.061, 7.274], [7.074, 6.831, 4.662], [1.454, 0.858, 3.344], [1.836, 5.125, 7.457], [9.261, 0.986, 3.806], [9.401, 9.477, 8.247], [2.818, 7.621, 8.134], [8.159, 8.023, 2.028], [10.302, 9.415, 1.678], [4.831, 1.162, 0.898], [0.614, 0.525, 10.508], [0.109, 7.184, 3.022], [0.969, 1.916, 8.147]], "Si": [[5.716, 4.516, 6.392], [3.929, 7.03, 1.597], [6.114, 7.345, 5.863], [1.034, 1.895, 9.793], [3.602, 8.396, 9.322], [4.041, 2.222, 5.451], [8.33, 10.565, 7.765], [9.559, 8.384, 2.701], [2.439, 10.157, 3.104], [1.587, 7.445, 3.778], [5.986, 3.296, 9.2], [1.412, 0.993, 6.863], [8.387, 10.387, 4.532], [0.898, 9.684, 0.604], [0.177, 1.577, 4.061], [6.655, 8.392, 8.602], [7.884, 5.388, 4.538]]}}, "run_times": ["a learned potential's quench at 7 K/ps in LAMMPS, 4 melts to a run, 4 runs (399 atoms): 4,642 to 4,747 s each on 4 vCPUs (Intel Xeon).", "a learned potential's quench of 6 small cells in LAMMPS (81 atoms): 253 s on 4 vCPUs (Intel Xeon).", "r²SCAN relaxation, 6 runs (78 to 81 atoms): 21 to 80 s each on 16 vCPUs (AMD EPYC, Intel Xeon).", "r²SCAN single point, 6 runs (78 to 81 atoms): 6 to 12 s each on 16 vCPUs (AMD EPYC, Intel Xeon).", "HSE06 single point, 6 runs (78 to 81 atoms): 12 to 26 s each on 16 vCPUs (AMD EPYC, Intel Xeon)."]}